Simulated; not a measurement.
{"formula": "BiRh3Te5", "space_group": "P2/m", "property": "plasma frequency and Fermi velocity", "method": {"name": "r²SCAN", "program": "The DFT code and BoltzTraP2 26.3.1", "known_error": "In our tests on 28 metals, its plasma frequencies missed the measured ones by 13% in the median and were mostly too high, most of all in the magnets Fe and FeSn, at 1.7 and 2.6 times the measured."}, "notes": ["BoltzTraP2 interpolated the bands from 972 irreducible k-points. The sums over the Fermi surface are at 300 K, without spin–orbit coupling. The plasma frequency is Drude's, unscreened. All electrons are taken to have one mean free path λ, which isn't calculated. Correlations that make electrons heavier are left out."], "structure": {"cell": {"a": 5.473, "b": 4.101, "c": 19.47, "beta": 91.26}, "sites": [["Bi", "2m", 0.2274, 0, 0.2115], ["Rh", "1a", 0, 0, 0], ["Rh", "1h", 0.5, 0.5, 0.5], ["Rh", "2m", 0.008, 0, 0.6644], ["Rh", "2n", 0.49, 0.5, 0.8354], ["Te", "2m", 0.2147, 0, 0.8786], ["Te", "2m", 0.224, 0, 0.5435], ["Te", "2n", 0.2751, 0.5, 0.3768], ["Te", "2n", 0.2797, 0.5, 0.7118], ["Te", "2n", 0.2805, 0.5, 0.0446]], "relaxed_in": "r²SCAN", "starting_structure": "a guess, made by putting other elements into another crystal's structure, and relaxing or resizing it with learned potentials"}, "values": {"plasma_frequency_eV": 2.92, "rms_fermi_velocity_1e5_m_per_s": 3.82, "resistivity_times_mean_free_path_1e-16_ohm_m2": 23.7, "lowest_plasma_frequency_eV": 2.36, "highest_plasma_frequency_eV": 3.38, "resistivity_times_mean_free_path_along_best_axis_1e-16_ohm_m2": 18.7, "resistivity_times_mean_free_path_along_worst_axis_1e-16_ohm_m2": 34.5}, "ground_state": {"method": "r²SCAN", "program": "dft", "energy_above_hull_meV_per_atom": 21, "magnetic_order": "none"}, "notes_on_the_results": {"notes": ["The plasma frequency is 3.38 eV along b, 2.94 at 3° from the normal to the bc plane and 2.36 at 3° from c, with a root mean square of 2.92. On their own k-mesh, these sums have 0.54 states per eV and atom at the Fermi level.", "The resistivity times λ is 18.7 × 10⁻¹⁶ Ω m² along b, 22.6 at 2° from the normal to the bc plane and 34.5 at 2° from c, with a harmonic mean of 23.7."]}, "run_times": {"this_property": ["r²SCAN single point with band energies, 8 runs (18 atoms, 96 k-points): from 32 s (bands at 53 k-points) to 2.0 min (bands at 320 k-points) on 16 vCPUs (Intel Xeon), summing to 11 min.", "BoltzTraP2, band interpolation and Boltzmann transport, 4 runs (18 atoms, 8 bands): from 2 s (53 irreducible k-points) to 6 s (972 irreducible k-points) on 4 vCPUs (AMD EPYC), summing to 13 s.", "Together these used 2.9 vCPU-hours."]}}